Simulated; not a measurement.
{"reaction": "Rh(EtCp)(cod) + OH → Rh(cyclo[C(CHCH3)CHCHCHCH])(cod) + H2O", "what": "Abstraction in the gas: OH takes H from C.", "abbreviations": {"EtCp": "ethylcyclopentadienyl, C7H9", "cod": "1,5-cyclooctadiene, C8H12"}, "about": "One reaction of two uncharged molecules in the gas. The first is a precursor for atomic layer or chemical vapour deposition, a fragment of one or the product of its earlier exchanges, and the other a co-reactant, etchant, by-product or radical that it may meet. Such reactions run where doses overlap, and are only analogues of those on a surface. The reaction was listed by rule, so the same pair may react faster in another way, and its molecules may never have been made. Each is taken as a monomer, though some, such as BH3 and many of Al's, dimerise. Formulas show which atoms are joined, and no multiple bonds.", "method": {"program": "PySCF 2.15.1, in Gaussian basis sets with density fitting. Elements beyond Kr have scalar-relativistic core potentials, and lighter ones no relativity.", "search": "The learned potential OrbMol-v2 searched each molecule's shapes, conformers and spins. It sought the path from random guesses with the bonds half made, and by drawing the free molecules together, and followed each saddle down on both sides. Isomers of one complex are taken to interconvert freely.", "structures": "The lowest few forms of each molecule and the lowest path's saddles were relaxed in ωB97X-D3(BJ), in def2-TZVP with def2-SVP on C and H. So were that path's intermediates, and the reactants' complex and the deepest one where the potential binds them by over 34 kJ/mol, in one whole spin. That functional also gave the harmonic vibrations (by finite differences), the dipoles, the Mayer bond orders and the Hirshfeld charges, whose free atoms are spherical, spin-restricted Hartree–Fock ones.", "energies": "Single points on those structures in def2-TZVPD, with no counterpoise correction. ωB97M-V is the main method, and each molecule has the spin that is lowest in it. Open shells are unrestricted, and so is a singlet saddle, pair's complex or molecule with a partly filled d shell, where ωB97X-D3(BJ) finds that lower. Those states were tested for stability only in that functional, from which the others start. The d⁰ molecules of Cr, Ru and Os were tested too, unless a doubt says otherwise, but are taken as open shells only where all four functionals prefer that by 8 kJ/mol or more, since exact exchange favours it. Other singlet molecules are restricted and untested. r²SCAN has no exact exchange, and usually puts barriers too low. Spin–orbit coupling is left out, but for the levels of free O, OH and halogen atoms, which are from separate first-order PBE0 runs in our DFT code.", "thermal_terms": "Ideal gases at 1 bar, of rigid rotors with unscaled harmonic vibrations, each in one conformer. The entropy of modes under about 100 cm⁻¹ is damped by Grimme's formula. All the methods share these terms.", "rates": "Transition-state theory from the free reactants over each saddle, with Eckart's tunnelling. That is in series with their meeting, as hard spheres 5 Å across, and with the products' parting, by detailed balance with such a meeting (or for a single product, with its falling apart at kT/h). They're forward rates, in the limit of high pressure, with any complex in a steady state. An error of 10 kJ/mol changes one eightfold at 300 °C. The shared entropies' error can be tenfold too, and isn't in the spread."}, "known_errors": ["Against measurements on small molecules, ωB97M-V missed three of our five marks. Its reaction enthalpies are off by 7 kJ/mol on average (8%) in 27 cases with no transition metal, which passed, and by 20 (24%) in 14 with one, which missed. Its 16 rates of abstraction are off threefold on average, which passed. Its 12 other rates are off twentyfold, and their changes between like cases by 106%, which missed. The worst are its only two of transition metals: Ti(NMe2)4 with NH3 is ten million times too slow, for no known reason, and Fe(CO)4 with H2, which changes spin, 20,000 times too fast. Its 20 activation energies are off by 7 kJ/mol (42%), which missed. In that order CCSD(T), which lacks that Ti case, is off by 6%, 16%, elevenfold, eightfold and 21%. Four more cases have no calculated rate. Nearly all the rates are of silanes and germanes, and none is of Mo, W, Ru, Rh or Ir, nor of an exchange between centres, a silylation, an addition to an oxo or a transfer of O.", "In 47 random cases with a rate, most of them small, a separate search from other random starts gave one over ten times higher in 1 (2%), by 300,000 times, and over ten times lower in 2.", "DFT refines only the potential's lowest saddle for a stage, unless that fails. "], "molecules": {"Rh(EtCp)(cod)": {"spin": "singlet", "reacting_bonds": ["C–H 1.10 Å, order 0.93"], "charges_e": ["Rh +0.35", "C -0.07"], "dipole_D": 0.41, "symmetry_number": 1}, "OH": {"spin": "doublet", "dipole_D": 1.75, "symmetry_number": 1}, "Rh(cyclo[C(CHCH3)CHCHCHCH])(cod)": {"spin": "doublet", "charges_e": ["Rh +0.35"], "dipole_D": 0.34, "symmetry_number": 1}, "H2O": {"spin": "singlet", "reacting_bonds": ["O–H 0.96 Å, order 1.00"], "dipole_D": 2.05, "symmetry_number": 2}}, "reaction_enthalpy_at_298_K_kJ_mol": {"ωB97M-V": -117.2, "PW6B95-D3(BJ)": -125.6, "PBE0-D3(BJ)": -124.9, "r²SCAN-D4": -134.5, "range": "17.3 kJ/mol, 14% of their mean size", "signs": "agree"}, "of_which_zero_point_kJ_mol": -4.8, "reaction_entropy_at_298_K_J_mol_K": 18.1, "ωB97M-V_reaction_free_energy_at_1_bar_kJ_mol": {"100 °C": -123.8, "200 °C": -125.4, "300 °C": -127.1, "400 °C": -128.8}, "paths": [{"whole_spin": "doublet", "tries": 224, "path": "The lowest found. A lower one may exist.", "stages": [{"saddle_between": "the reactants' complex and the products' complex, by descents on the potential, whose saddle is like this one", "imaginary_mode_cm-1": "1610i", "enthalpy_over_the_free_reactants_at_298_K_kJ_mol": {"ωB97M-V": -27.2, "PW6B95-D3(BJ)": -35.4, "PBE0-D3(BJ)": -37.0, "r²SCAN-D4": -63.6, "range": "36.4 kJ/mol, 89% of their mean size", "signs": "agree"}, "of_which_zero_point_kJ_mol": -4.9, "entropy_at_298_K_J_mol_K": -144.4, "parting": ["C–H 1.34 Å, order 0.54"], "forming": ["O–H 1.27 Å, order 0.43"], "other_bonds_between_the_two": ["Rh–O 2.47 Å, order 0.32"], "charge_on_the_first_reactants_atoms_e": 0.23, "spin_on_them": 0.81, "structure_Å": "Rh 0.00 0.00 0.00; C 3.82 -2.00 -1.02; H 4.60 -1.77 -1.76; H 4.24 -2.74 -0.31; H 3.01 -2.51 -1.57; C 3.32 -0.74 -0.34; H 2.58 -0.04 -1.22; H 4.12 -0.06 0.00; C 2.23 -0.84 0.59; C 1.74 0.21 1.44; H 2.27 1.15 1.64; C 0.60 -0.27 2.18; H 0.08 0.26 2.98; C 0.25 -1.52 1.65; H -0.59 -2.15 1.97; C 1.17 -1.82 0.58; H 1.17 -2.74 0.00; C -1.28 1.62 0.58; H -0.83 2.08 1.47; C -0.69 1.94 -0.65; H 0.18 2.60 -0.61; C -1.41 1.88 -1.99; H -2.46 2.14 -1.84; H -1.00 2.66 -2.65; C -1.27 0.51 -2.69; H -0.38 0.53 -3.33; H -2.14 0.32 -3.34; C -1.09 -0.64 -1.73; H -0.52 -1.49 -2.13; C -1.88 -0.86 -0.59; H -1.89 -1.88 -0.19; C -3.07 0.01 -0.22; H -3.50 0.45 -1.14; H -3.86 -0.62 0.21; C -2.69 1.11 0.78; H -2.74 0.69 1.80; H -3.41 1.95 0.75; O 1.60 0.47 -1.82; H 1.79 1.41 -1.91"}], "lowest_complexes_found": [{"what": "the reactants' complex", "enthalpy_over_the_free_reactants_at_298_K_kJ_mol": {"ωB97M-V": -68.0, "PW6B95-D3(BJ)": -69.7, "PBE0-D3(BJ)": -57.9, "r²SCAN-D4": -81.2, "range": "23.3 kJ/mol, 34% of their mean size", "signs": "agree"}, "entropy_at_298_K_J_mol_K": -135.9, "parting": ["C–H 1.10 Å, order 0.92"], "forming": ["O–H 2.63 Å, order 0.00"], "other_bonds_between_the_two": ["Rh–O 2.25 Å, order 0.66"], "charge_on_the_first_reactants_atoms_e": 0.35, "spin_on_them": 0.75}]}], "rates": {"°C": [100, 200, 300, 400], "log10_rate_constant_cm3_per_molecule_and_s": {"ωB97M-V": [-10.2, -10.7, -11.1, -11.3], "PW6B95-D3(BJ)": [-9.4, -9.9, -10.3, -10.6], "PBE0-D3(BJ)": [-9.4, -9.8, -10.2, -10.5], "r²SCAN-D4": [-9.3, -9.2, -9.2, -9.2], "range": [0.9, 1.5, 1.9, 2.1]}, "ωB97M-V_log10_chance_per_collision": [-0.9, -1.5, -1.9, -2.1], "ωB97M-V_limited_at_300_°C_by": "a saddle", "ωB97M-V_tunnelling_factor_at_the_highest_saddle": [1.0, 1.0, 1.0, 1.0]}, "doubts": ["Some of these results are doubtful; see the notes after them."], "notes_on_the_results": {"doubts": ["Its highest saddle lies below the free reactants in electronic energy, where transition-state theory overstates the rate. No barrier was sought on the way into the complex before it."]}, "run_times": ["search over shapes, conformers and spins, with the learned potential OrbMol-v2, 2 runs (36 to 37 atoms): 287 to 355 s each on 16 vCPUs (AMD EPYC).", "ωB97X-D3(BJ) relaxations and vibrations, and single points in four functionals, in PySCF, 2 runs (36 to 37 atoms): 8,662 to 8,921 s each on 16 vCPUs (AMD EPYC, Intel Xeon).", "search over shapes, conformers and spins, with the learned potential OrbMol-v2, 2 runs (2 to 3 atoms): 9 to 13 s each on 4 vCPUs (Intel Xeon).", "ωB97X-D3(BJ) relaxations and vibrations, and single points in four functionals, in PySCF, 2 runs (2 to 3 atoms): 7 to 18 s each on 4 vCPUs (AMD EPYC).", "search for a reaction's path, with the learned potential OrbMol-v2, 2 runs (39 atoms): 3,033 to 4,774 s each on 16 vCPUs (AMD EPYC).", "ωB97X-D3(BJ) saddle search and vibrations, and single points in four functionals, in PySCF (39 atoms): 16,565 s on 16 vCPUs (AMD EPYC).", "ωB97X-D3(BJ) relaxation of a complex, its vibrations, and single points in four functionals, in PySCF (39 atoms): 11,919 s on 16 vCPUs (AMD EPYC)."]}